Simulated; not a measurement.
{"series": "Selective deposition: Zr(NMe₂)₄ [tetrakis(dimethylamido)zirconium] on a layer of Hacac [acetylacetone (enol)] on each surface", "what_changes": "the surface", "about": "These values are gathered from the members' own records, and the series may have further members that aren't given here. A pair of members is compared in the methods that have both. The methods disagree on it if two put it in opposite orders, each by more than any stated margin, and it's otherwise too close to tell if one is within that margin. Signs are counted likewise. A percentage is null where the mean size is within the margin. Agreement between methods doesn't show that they're right.", "quantities": [{"quantity": "the whole precursor's adsorption energy on the full layer, in eV", "methods_and_checks": ["Plane-wave PAW DFT on slabs in the DFT code. Learned potentials proposed the structures, r²SCAN+rVV10 converged them, and any other method is a single point on those. Energies have no zero-point terms. Each member has the fastest of its searched reactions, by transition-state theory at 250 °C and 10 Pa, so the sort can change along the series. A product can fall back until its by-product leaves, or until a further step uses it up, which is assumed to take a second. An H atom that splits off an arriving molecule on a metal is assumed not to return. The layer is one packing in a small periodic cell, on an ideal slab, and a missing molecule repeats in every cell. A real layer has a range of gaps, and boundaries and dirt, and can spread aside to make room. A co-reactant can also change it, as by hydrolysing a silane's remaining ligands. So these numbers don't say whether a real film grows. No barrier in a layer has been checked against a measurement. Forty cases on layers were searched again, from another seed and with twice the effort. In r²SCAN+rVV10, 76 bound states moved by 0.06 eV on average (5% of the binding), and three were lower by 0.2 to 0.9 eV. 126 reactions' tops moved by 0.15 eV (13% of their mean distance from the gas's level): 12 were lower by 0.2 to 1.3 eV, and 14 higher by 0.2 to 1.0. So the fastest rate at 250 °C moved over a hundredfold on 17 of 75 faces. Both searches share their potentials and their rules for sites, and can miss the same path. These are calculated steps on ideal slabs, and no forecast of whether or where a film grows, even where the methods agree. A rule that we built on such steps called 22 of 50 published cases of selective deposition rightly (44%), where always saying “no selectivity” gets 25."], "members": [{"member": "bare Cu(111)", "r²SCAN+rVV10": -0.7, "rev-vdW-DF2": -0.61, "optB88-vdW": -0.9}, {"member": "bare W(110)", "r²SCAN+rVV10": -0.79, "rev-vdW-DF2": -0.65, "optB88-vdW": -0.94}, {"member": "hydroxylated monoclinic ZrO₂(-111), with 4.5 bridging OH per nm²", "r²SCAN+rVV10": -0.67, "rev-vdW-DF2": -0.55, "optB88-vdW": -0.85, "HSE06-D3(BJ)": -0.7, "ωB97M-V": -0.76}]}, {"quantity": "the energy of the fastest reaction's top on the full layer, from the reactants, in eV", "methods_and_checks": ["Plane-wave PAW DFT on slabs in the DFT code. Learned potentials proposed the structures, r²SCAN+rVV10 converged them, and any other method is a single point on those. Energies have no zero-point terms. Each member has the fastest of its searched reactions, by transition-state theory at 250 °C and 10 Pa, so the sort can change along the series. A product can fall back until its by-product leaves, or until a further step uses it up, which is assumed to take a second. An H atom that splits off an arriving molecule on a metal is assumed not to return. The layer is one packing in a small periodic cell, on an ideal slab, and a missing molecule repeats in every cell. A real layer has a range of gaps, and boundaries and dirt, and can spread aside to make room. A co-reactant can also change it, as by hydrolysing a silane's remaining ligands. So these numbers don't say whether a real film grows. No barrier in a layer has been checked against a measurement. Forty cases on layers were searched again, from another seed and with twice the effort. In r²SCAN+rVV10, 76 bound states moved by 0.06 eV on average (5% of the binding), and three were lower by 0.2 to 0.9 eV. 126 reactions' tops moved by 0.15 eV (13% of their mean distance from the gas's level): 12 were lower by 0.2 to 1.3 eV, and 14 higher by 0.2 to 1.0. So the fastest rate at 250 °C moved over a hundredfold on 17 of 75 faces. Both searches share their potentials and their rules for sites, and can miss the same path. These are calculated steps on ideal slabs, and no forecast of whether or where a film grows, even where the methods agree. A rule that we built on such steps called 22 of 50 published cases of selective deposition rightly (44%), where always saying “no selectivity” gets 25."], "members": [{"member": "bare Cu(111)", "note": "[C₅H₇O₂]* + Zr(NMe₂)₄ → NMe₂* + [C₅H₇O₂]Zr(NMe₂)₃*, where the inhibitor's group is in square brackets. Its top is a constrained structure, and no saddle. Its product has no bond to the surface, and may desorb.", "r²SCAN+rVV10": -0.37, "rev-vdW-DF2": -0.12, "optB88-vdW": -0.56}, {"member": "bare W(110)", "note": "Zr(NMe₂)₄ → C₈H₂₃N₄Zr* + H*, by C–H scission. Its product has a ZrC₈H₂₃N₄ with no bond to the face or the layer. Whether that would stay wasn't calculated.", "r²SCAN+rVV10": 1.25, "rev-vdW-DF2": 1.35, "optB88-vdW": 1.06}, {"member": "hydroxylated monoclinic ZrO₂(-111), with 4.5 bridging OH per nm²", "note": "O–H* + Zr(NMe₂)₄ → O–Zr(NMe₂)₃* + HNMe₂. Somewhere on its path inhibitors have moved across the face, with no barrier calculated for that. Somewhere on its path other bonds changed too, or an inhibitor was pushed up.", "rev-vdW-DF2": 2.25, "optB88-vdW": 1.83, "HSE06-D3(BJ)": 2.13, "ωB97M-V": 1.89}]}, {"quantity": "the whole precursor's adsorption energy on the layer with one molecule missing, in eV", "methods_and_checks": ["Plane-wave PAW DFT on slabs in the DFT code. Learned potentials proposed the structures, r²SCAN+rVV10 converged them, and any other method is a single point on those. Energies have no zero-point terms. Each member has the fastest of its searched reactions, by transition-state theory at 250 °C and 10 Pa, so the sort can change along the series. A product can fall back until its by-product leaves, or until a further step uses it up, which is assumed to take a second. An H atom that splits off an arriving molecule on a metal is assumed not to return. The layer is one packing in a small periodic cell, on an ideal slab, and a missing molecule repeats in every cell. A real layer has a range of gaps, and boundaries and dirt, and can spread aside to make room. A co-reactant can also change it, as by hydrolysing a silane's remaining ligands. So these numbers don't say whether a real film grows. No barrier in a layer has been checked against a measurement. Forty cases on layers were searched again, from another seed and with twice the effort. In r²SCAN+rVV10, 76 bound states moved by 0.06 eV on average (5% of the binding), and three were lower by 0.2 to 0.9 eV. 126 reactions' tops moved by 0.15 eV (13% of their mean distance from the gas's level): 12 were lower by 0.2 to 1.3 eV, and 14 higher by 0.2 to 1.0. So the fastest rate at 250 °C moved over a hundredfold on 17 of 75 faces. Both searches share their potentials and their rules for sites, and can miss the same path. These are calculated steps on ideal slabs, and no forecast of whether or where a film grows, even where the methods agree. A rule that we built on such steps called 22 of 50 published cases of selective deposition rightly (44%), where always saying “no selectivity” gets 25."], "members": [{"member": "bare Cu(111)", "r²SCAN+rVV10": -1.2, "rev-vdW-DF2": -0.57, "optB88-vdW": -0.96}, {"member": "bare W(110)", "r²SCAN+rVV10": -0.91, "rev-vdW-DF2": -0.58, "optB88-vdW": -0.82}, {"member": "hydroxylated monoclinic ZrO₂(-111), with 4.5 bridging OH per nm²", "r²SCAN+rVV10": -1.09, "rev-vdW-DF2": -0.78, "optB88-vdW": -1.32, "HSE06-D3(BJ)": -1.19, "ωB97M-V": -1.2}]}, {"quantity": "the energy of the fastest reaction's top on the layer with one molecule missing, from the reactants, in eV", "methods_and_checks": ["Plane-wave PAW DFT on slabs in the DFT code. Learned potentials proposed the structures, r²SCAN+rVV10 converged them, and any other method is a single point on those. Energies have no zero-point terms. Each member has the fastest of its searched reactions, by transition-state theory at 250 °C and 10 Pa, so the sort can change along the series. A product can fall back until its by-product leaves, or until a further step uses it up, which is assumed to take a second. An H atom that splits off an arriving molecule on a metal is assumed not to return. The layer is one packing in a small periodic cell, on an ideal slab, and a missing molecule repeats in every cell. A real layer has a range of gaps, and boundaries and dirt, and can spread aside to make room. A co-reactant can also change it, as by hydrolysing a silane's remaining ligands. So these numbers don't say whether a real film grows. No barrier in a layer has been checked against a measurement. Forty cases on layers were searched again, from another seed and with twice the effort. In r²SCAN+rVV10, 76 bound states moved by 0.06 eV on average (5% of the binding), and three were lower by 0.2 to 0.9 eV. 126 reactions' tops moved by 0.15 eV (13% of their mean distance from the gas's level): 12 were lower by 0.2 to 1.3 eV, and 14 higher by 0.2 to 1.0. So the fastest rate at 250 °C moved over a hundredfold on 17 of 75 faces. Both searches share their potentials and their rules for sites, and can miss the same path. These are calculated steps on ideal slabs, and no forecast of whether or where a film grows, even where the methods agree. A rule that we built on such steps called 22 of 50 published cases of selective deposition rightly (44%), where always saying “no selectivity” gets 25."], "members": [{"member": "bare Cu(111)", "note": "[C₅H₇O₂]* + Zr(NMe₂)₄ → NMe₂* + [C₅H₇O₂]Zr(NMe₂)₃*, where the inhibitor's group is in square brackets. Its top is a constrained structure, and no saddle. Its product has no bond to the surface, and may desorb.", "r²SCAN+rVV10": -1.36, "rev-vdW-DF2": -1.2, "optB88-vdW": -1.59}, {"member": "bare W(110)", "note": "Zr(NMe₂)₄ → C₈H₂₃N₄Zr* + H*, by C–H scission.", "r²SCAN+rVV10": -0.63, "rev-vdW-DF2": -0.32, "optB88-vdW": -0.48}, {"member": "hydroxylated monoclinic ZrO₂(-111), with 4.5 bridging OH per nm²", "note": "O–H* + Zr(NMe₂)₄ → O–Zr(NMe₂)₃* + HNMe₂.", "r²SCAN+rVV10": -0.93, "rev-vdW-DF2": -0.5, "optB88-vdW": -1.08, "HSE06-D3(BJ)": -0.87, "ωB97M-V": -1.2}]}]}